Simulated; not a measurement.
{"reaction": "GeCl4 + Al(C2H5)3 → GeCl3CH2CH3 + Al(C2H5)2Cl", "what": "Exchange of ligands in the gas: Cl on Ge changes places with C2H5 on the Al of Al(C2H5)3.", "about": "One reaction of two uncharged molecules in the gas. The first is a precursor for atomic layer or chemical vapour deposition, a fragment of one or the product of its earlier exchanges, and the other a co-reactant, etchant, by-product or radical that it may meet. Such reactions run where doses overlap, and are only analogues of those on a surface. The reaction was listed by rule, so the same pair may react faster in another way, and its molecules may never have been made. Each is taken as a monomer, though some, such as BH3 and many of Al's, dimerise. Formulas show which atoms are joined, and no multiple bonds.", "method": {"program": "PySCF 2.15.1, in Gaussian basis sets with density fitting. Elements beyond Kr have scalar-relativistic core potentials, and lighter ones no relativity.", "search": "The learned potential OrbMol-v2 searched each molecule's shapes, conformers and spins. It sought the path from random guesses with the bonds half made, and by drawing the free molecules together, and followed each saddle down on both sides. Isomers of one complex are taken to interconvert freely.", "structures": "The lowest few forms of each molecule and the lowest path's saddles were relaxed in ωB97X-D3(BJ), in def2-TZVP with def2-SVP on C and H. So were that path's intermediates, and the reactants' complex and the deepest one where the potential binds them by over 34 kJ/mol, in one whole spin. That functional also gave the harmonic vibrations (by finite differences), the dipoles, the Mayer bond orders and the Hirshfeld charges, whose free atoms are spherical, spin-restricted Hartree–Fock ones.", "energies": "Single points on those structures in def2-TZVPD, with no counterpoise correction. ωB97M-V is the main method, and each molecule has the spin that is lowest in it. Open shells are unrestricted, and so is a singlet saddle, pair's complex or molecule with a partly filled d shell, where ωB97X-D3(BJ) finds that lower. Those states were tested for stability only in that functional, from which the others start. The d⁰ molecules of Cr, Ru and Os were tested too, unless a doubt says otherwise, but are taken as open shells only where all four functionals prefer that by 8 kJ/mol or more, since exact exchange favours it. Other singlet molecules are restricted and untested. r²SCAN has no exact exchange, and usually puts barriers too low. Spin–orbit coupling is left out, but for the levels of free O, OH and halogen atoms, which are from separate first-order PBE0 runs in our DFT code.", "CCSD(T)": "On restricted Hartree–Fock orbitals with a frozen core, in def2-TZVPP, plus MP2's change on going to def2-QZVPP. It isn't extrapolated to a complete basis. Transition metals' outer s and p shells, and the d shells of Ga to Br and In to I, are correlated in these valence bases with no counterpoise correction, which overbinds their saddles and complexes (by up to 26 kJ/mol, or 39%, in a few tests in MP2).", "thermal_terms": "Ideal gases at 1 bar, of rigid rotors with unscaled harmonic vibrations, each in one conformer. The entropy of modes under about 100 cm⁻¹ is damped by Grimme's formula. All the methods share these terms.", "rates": "Transition-state theory from the free reactants over each saddle, with Eckart's tunnelling. That is in series with their meeting, as hard spheres 5 Å across, and with the products' parting, by detailed balance with such a meeting (or for a single product, with its falling apart at kT/h). They're forward rates, in the limit of high pressure, with any complex in a steady state. An error of 10 kJ/mol changes one eightfold at 300 °C. The shared entropies' error can be tenfold too, and isn't in the spread."}, "known_errors": ["Against measurements on small molecules, ωB97M-V missed three of our five marks. Its reaction enthalpies are off by 7 kJ/mol on average (8%) in 27 cases with no transition metal, which passed, and by 20 (24%) in 14 with one, which missed. Its 16 rates of abstraction are off threefold on average, which passed. Its 12 other rates are off twentyfold, and their changes between like cases by 106%, which missed. The worst are its only two of transition metals: Ti(NMe2)4 with NH3 is ten million times too slow, for no known reason, and Fe(CO)4 with H2, which changes spin, 20,000 times too fast. Its 20 activation energies are off by 7 kJ/mol (42%), which missed. In that order CCSD(T), which lacks that Ti case, is off by 6%, 16%, elevenfold, eightfold and 21%. Four more cases have no calculated rate. Nearly all the rates are of silanes and germanes, and none is of Mo, W, Ru, Rh or Ir, nor of an exchange between centres, a silylation, an addition to an oxo or a transfer of O.", "In 47 random cases with a rate, most of them small, a separate search from other random starts gave one over ten times higher in 1 (2%), by 300,000 times, and over ten times lower in 2.", "DFT refines only the potential's lowest saddle for a stage, unless that fails. "], "molecules": {"GeCl4": {"spin": "singlet", "reacting_bonds": ["Ge–Cl 2.11 Å, order 1.12"], "charges_e": ["Ge +0.42"], "dipole_D": 0.0, "symmetry_number": 12}, "Al(C2H5)3": {"spin": "singlet", "reacting_bonds": ["Al–C 1.96 Å, order 1.03"], "charges_e": ["Al +0.57"], "dipole_D": 0.0, "symmetry_number": 3}, "GeCl3CH2CH3": {"spin": "singlet", "reacting_bonds": ["Ge–C 1.93 Å, order 1.04"], "charges_e": ["Ge +0.42"], "dipole_D": 2.95, "symmetry_number": 1}, "Al(C2H5)2Cl": {"spin": "singlet", "reacting_bonds": ["Al–Cl 2.11 Å, order 1.14"], "charges_e": ["Al +0.56"], "dipole_D": 2.16, "symmetry_number": 2}}, "reaction_enthalpy_at_298_K_kJ_mol": {"ωB97M-V": -137.5, "PW6B95-D3(BJ)": -137.1, "PBE0-D3(BJ)": -137.2, "r²SCAN-D4": -138.3, "CCSD(T)": -142.4, "range": "5.3 kJ/mol, 4% of their mean size", "signs": "agree"}, "of_which_zero_point_kJ_mol": 5.5, "reaction_entropy_at_298_K_J_mol_K": 16.5, "ωB97M-V_reaction_free_energy_at_1_bar_kJ_mol": {"100 °C": -143.8, "200 °C": -145.5, "300 °C": -147.2, "400 °C": -148.9}, "paths": [{"whole_spin": "singlet", "tries": 208, "path": "The lowest found. A lower one may exist.", "stages": [{"saddle_between": "the reactants' complex and the products' complex, by descents on the potential, whose saddle is like this one", "imaginary_mode_cm-1": "150i", "enthalpy_over_the_free_reactants_at_298_K_kJ_mol": {"ωB97M-V": 41.7, "PW6B95-D3(BJ)": 33.3, "PBE0-D3(BJ)": 35.3, "r²SCAN-D4": 36.0, "range": "8.4 kJ/mol, 23% of their mean size", "signs": "agree"}, "of_which_zero_point_kJ_mol": 8.3, "entropy_at_298_K_J_mol_K": -194.3, "parting": ["Ge–Cl 2.23 Å, order 0.75", "Al–C 2.05 Å, order 0.72"], "forming": ["Ge–C 2.54 Å, order 0.36", "Al–Cl 2.37 Å, order 0.49"], "charge_on_the_first_reactants_atoms_e": 0.09, "structure_Å": "Cl 0.00 0.00 0.00; Ge 0.94 1.28 -1.48; Cl 1.67 -0.28 -2.74; Cl 2.22 2.25 0.07; Cl -0.76 2.42 -2.03; Al 3.61 2.63 -1.82; C 4.38 4.38 -1.43; H 4.84 4.81 -2.34; H 3.59 5.09 -1.14; C 5.43 4.28 -0.31; H 5.85 5.27 -0.03; H 6.27 3.64 -0.60; H 5.00 3.85 0.61; C 4.75 1.04 -1.94; H 4.27 0.14 -1.52; H 5.62 1.24 -1.29; C 5.22 0.76 -3.37; H 5.71 1.64 -3.82; H 5.95 -0.07 -3.43; H 4.38 0.49 -4.03; C 2.08 2.79 -3.17; H 2.93 2.63 -3.88; H 1.34 2.15 -3.67; C 1.62 4.26 -3.21; H 0.95 4.45 -4.06; H 1.08 4.55 -2.30; H 2.48 4.94 -3.31"}], "lowest_complexes_found": [{"what": "the products' complex", "enthalpy_over_the_free_reactants_at_298_K_kJ_mol": {"ωB97M-V": -182.0, "PW6B95-D3(BJ)": -183.3, "PBE0-D3(BJ)": -181.6, "r²SCAN-D4": -179.4, "range": "3.9 kJ/mol, 2% of their mean size", "signs": "agree"}, "entropy_at_298_K_J_mol_K": -166.0, "parting": ["Ge–Cl 3.52 Å, order 0.06", "Al–C 4.51 Å, order 0.00"], "forming": ["Ge–C 1.92 Å, order 1.06", "Al–Cl 2.15 Å, order 0.98"], "other_bonds_between_the_two": ["Cl–Al 2.53 Å, order 0.35"], "charge_on_the_first_reactants_atoms_e": -0.05}, {"what": "the reactants' complex", "enthalpy_over_the_free_reactants_at_298_K_kJ_mol": {"ωB97M-V": -24.8, "PW6B95-D3(BJ)": -27.8, "PBE0-D3(BJ)": -23.3, "r²SCAN-D4": -20.1, "range": "7.7 kJ/mol, 32% of their mean size", "signs": "agree"}, "entropy_at_298_K_J_mol_K": -164.3, "parting": ["Ge–Cl 2.14 Å, order 0.98", "Al–C 1.97 Å, order 1.03"], "forming": ["Ge–C 3.85 Å, order 0.00", "Al–Cl 2.71 Å, order 0.21"], "charge_on_the_first_reactants_atoms_e": 0.25}]}], "rates": {"°C": [100, 200, 300, 400], "log10_rate_constant_cm3_per_molecule_and_s": {"ωB97M-V": [-22.4, -21.0, -20.0, -19.3], "PW6B95-D3(BJ)": [-21.2, -20.1, -19.3, -18.7], "PBE0-D3(BJ)": [-21.5, -20.3, -19.4, -18.8], "r²SCAN-D4": [-21.6, -20.4, -19.5, -18.9], "range": [1.2, 0.9, 0.7, 0.6]}, "ωB97M-V_log10_chance_per_collision": [-12.8, -11.4, -10.5, -9.9], "ωB97M-V_limited_at_300_°C_by": "a saddle", "ωB97M-V_tunnelling_factor_at_the_highest_saddle": [1.0, 1.0, 1.0, 1.0]}, "run_times": ["search over shapes, conformers and spins, with the learned potential OrbMol-v2, 4 runs (5 to 22 atoms): 14 to 98 s each on 4 vCPUs (AMD EPYC).", "ωB97X-D3(BJ) relaxations and vibrations, and single points in four functionals, in PySCF, 4 runs (5 to 22 atoms): 176 to 856 s each on 8 vCPUs (AMD EPYC).", "search for a reaction's path, with the learned potential OrbMol-v2, 2 runs (27 atoms): 978 to 992 s each on 16 vCPUs (AMD EPYC).", "ωB97X-D3(BJ) saddle search and vibrations, and single points in four functionals, in PySCF (27 atoms): 3,369 s on 16 vCPUs (AMD EPYC).", "ωB97X-D3(BJ) relaxation of a complex, its vibrations, and single points in four functionals, in PySCF, 2 runs (27 atoms): 4,042 to 4,661 s each on 16 vCPUs (AMD EPYC, Intel Xeon).", "CCSD(T) in a triple-zeta basis, and MP2 in that and a quadruple-zeta one, in PySCF (5 atoms): 247 s on 8 vCPUs (AMD EPYC).", "CCSD(T) in a triple-zeta basis, and MP2 in that and a quadruple-zeta one, in PySCF (22 atoms): 1,993 s on 32 vCPUs (AMD EPYC).", "CCSD(T) in a triple-zeta basis, and MP2 in that and a quadruple-zeta one, in PySCF, 2 runs (11 to 16 atoms): 701 to 795 s each on 16 vCPUs (AMD EPYC, Intel Xeon)."]}